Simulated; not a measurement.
{"formula": "Ca4Ir7As6", "space_group": "Im-3m", "property": "orbital make-up of the electronic states", "method": {"name": "r²SCAN, with Löwdin's projections of the states", "program": "our DFT code", "known_error": "In our tests on 61 crystals, our DFT code and VASP agreed within 0.05 eV on a centre and 1 point on a share nine times in ten, but another choice of orbitals often changes a share by 10 to 60% of itself, and typically moves a centre by 0.1 eV, or by 0.3 for an early metal's d and 0.7 for a metal's p."}, "notes": ["Our DFT code projects the states on free atoms' orbitals, made orthogonal by Löwdin's method, and our own script averages over energy, so counts and shares are approximate.", "A shell's centre is the mean energy of the middle 80% of its filled states, over all its element's atoms, and its marks are the means around their 10% and 90% points. Its count includes its share of the bonds, so a formally empty shell has one too.", "Energies are from the Fermi level, and states are counted down to −12 eV, or −17 for As 4s and As 4p. A shell may have gaps between its marks, so its centre is a mean and needn't be a level. Weight in a distant band can pull a mark far out, and the centre too.", "Densities of states are of both spins, and are converged to about 5%, except beside narrow peaks and in dips. Those at the Fermi level are averaged over about 0.1 eV, so beside a steep edge they take in its tail.", "The rest of the states lies in shells that aren't named, such as most elements' outer s, or in no orbital, as between the atoms. Most metals' empty p shells aren't projected on, so their neighbours' counts and shares take in part of that weight.", "The empty d shell of Ca is projected on for the shares, and not for the counts.", "The d shell of Ca is wide enough to take in part of the neighbours' states, so its weight at the Fermi level can be too high.", "These states are calculated without spin–orbit coupling, which would split Ir 5d."], "structure": {"cell": {"a": 8.341}, "sites": [["Ca", "8c", 0.25, 0.25, 0.25], ["Ir", "2a", 0, 0, 0], ["Ir", "12d", 0.25, 0, 0.5], ["As", "12e", 0.3213, 0, 0]], "relaxed_in": "r²SCAN", "starting_structure": "a guess, made by putting other elements into another crystal's structure, and relaxing or resizing it with learned potentials"}, "values": {"filled_shells": {"Ir 5d": {"electrons_per_atom": 8.1, "centre_eV": -3.03, "lower_mark_eV": -5.5, "upper_mark_eV": -1.2}, "As 4s": {"electrons_per_atom": 1.7, "centre_eV": -12.22, "lower_mark_eV": -13.6, "upper_mark_eV": -7.3}, "As 4p": {"electrons_per_atom": 3.7, "centre_eV": -4.62, "lower_mark_eV": -6.9, "upper_mark_eV": -1.5}}, "states_at_the_fermi_level_per_eV_per_atom": 0.45, "mean_states_per_eV_per_atom_in_ranges_from_the_fermi_level": {"−1.5 to 0 eV": 0.53, "−0.3 to 0 eV": 0.44, "0 to 0.3 eV": 0.34, "0 to 1.5 eV": 0.35}, "shares_at_the_fermi_level_percent": {"Ir 5d": 58, "As 4p": 18, "Ca 3d": 11, "As 4s": 6, "the rest": 7}, "states_at_the_fermi_level_per_eV_per_atom_of_its_element": {"Ca 3d": 0.21, "Ir 5d": 0.64, "As 4s": 0.077, "As 4p": 0.23}}, "ground_state": {"method": "r²SCAN", "program": "our DFT code", "energy_above_hull_meV_per_atom": 8, "magnetic_order": "none"}, "notes_on_the_results": {"notes": ["Within 1.5 eV of the Fermi level the density of states, per eV and atom and averaged over about 0.1 eV, is highest (1.42) at −1.40 eV. It stays above half of that from −1.63 to −1.23 eV, which reaches beyond those 1.5 eV. Within 1.5 eV of the Fermi level it is lowest (0.18) at −0.40 eV."]}, "run_times": {"this_property": ["Our DFT code, r²SCAN single point with density of states, 2 runs (17 atoms, 6×6×6 k-mesh, 11×11×11 k-mesh for the density of states): 21 to 22 s each on 16 vCPUs (AMD EPYC).", "Of these, the runs added for the analysis of the shells (methods run: r²SCAN) used 5.6 vCPU-minutes.", "Of these, the runs added for the analysis of the Fermi level (methods run: r²SCAN) used 5.9 vCPU-minutes.", "A calculation may also rest on runs that weren't added for it."]}}